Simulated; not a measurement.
{"series": "Wet etching by water, helped by HF, with 3 further water molecules: Si–H, with SiH₃ or OSiH₃ on the centre", "what_changes": "the number of OSiH₃ groups on the centre", "about": "These values are gathered from the members' own records, and the series may have further members that aren't given here. A pair of members is compared in the methods that have both. The methods disagree on it if two put it in opposite orders, each by more than any stated margin, and it's otherwise too close to tell if one is within that margin. Signs are counted likewise. A percentage is null where the mean size is within the margin. Agreement between methods doesn't show that they're right.", "quantities": [{"quantity": "the free-energy barrier at 25 °C, in kJ/mol, as the largest rise from the separate reactants, their complex or an intermediate", "methods_and_checks": ["Each cluster is a free molecule, whose name gives the bond that breaks after a dash, or as atoms 1 and 2 of its SMILES, and one step's rate isn't a film's etch rate. The functionals' values are def2-TZVPD single points by PySCF 2.15.1, in SMD water unless another continuum is named, on B3LYP-D4's structures, which a learned potential proposed, and with B3LYP-D4's vibrations. Any CCSD(T) is Psi4 1.11's DLPNO, with MP2's correction to the basis limit and ωB97M-V's solvation. The separate reactants are the cluster alone, and the etchant with its waters, each at 1 mol/L but for water, which is pure. Every method's barrier is along the path whose top is the lowest found by ωB97M-V, though it may start from a minimum beside that path, and every method's highest free energy is on that same path, which needn't be the lowest by the other methods. These calculations missed their check against measurements. ωB97M-V's barriers are 13 kJ/mol (17%) off on average for molecules in water, and order 49 of 53 clearly different pairs rightly, but its differences are about as far off as the measured ones are large. Against films' etch rates it's 27 kJ/mol (30%) off for Si, Ge and their compounds, and 44 (54%) too low for metals' oxides. It orders only 24 of 35 clear pairs of films rightly, and wrongly makes nitride faster than silica in dilute HF, and Ge slower than Si in H₂O₂.", "Water's own path also runs in such a bath, so a barrier above water's doesn't mean that this etchant slows the step."], "members": [{"member": "Si(SiH₃)₃–H", "note": "Associative.", "ωB97M-V": 140.7, "PBE0-D3(BJ)": 129.4, "r²SCAN-D4": 124.0, "LC-ωPBE-D3(BJ)": 138.2, "CCSD(T)": 159.0, "ωB97M-V in C-PCM": 152.4}, {"member": "Si(OSiH₃)₃–H", "note": "Associative.", "ωB97M-V": 114.8, "PBE0-D3(BJ)": 109.1, "r²SCAN-D4": 95.0, "LC-ωPBE-D3(BJ)": 113.4, "ωB97M-V in C-PCM": 129.9}], "agreement": {"margin": 4.0, "all methods": {"on_each_member's_sign": {"agree": 2, "disagree": 0}, "on_each_pair's_order": {"agree": 1, "disagree": 0}}, "PBE0-D3(BJ) against ωB97M-V": {"on_each_member's_sign": {"agree": 2, "disagree": 0}, "on_each_pair's_order": {"agree": 1, "disagree": 0}, "mean_difference": -8.5, "mean_absolute_difference_as_percent_of_the_mean_size": 6.7, "mean_absolute_difference_in_changes_between_members_as_percent_of_their_mean_size": 21.6}, "r²SCAN-D4 against ωB97M-V": {"on_each_member's_sign": {"agree": 2, "disagree": 0}, "on_each_pair's_order": {"agree": 1, "disagree": 0}, "mean_difference": -18.2, "mean_absolute_difference_as_percent_of_the_mean_size": 14.3, "mean_absolute_difference_in_changes_between_members_as_percent_of_their_mean_size": 12.0}, "LC-ωPBE-D3(BJ) against ωB97M-V": {"on_each_member's_sign": {"agree": 2, "disagree": 0}, "on_each_pair's_order": {"agree": 1, "disagree": 0}, "mean_difference": -1.95, "mean_absolute_difference_as_percent_of_the_mean_size": 1.5, "mean_absolute_difference_in_changes_between_members_as_percent_of_their_mean_size": 4.2}, "ωB97M-V in C-PCM against ωB97M-V": {"on_each_member's_sign": {"agree": 2, "disagree": 0}, "on_each_pair's_order": {"agree": 1, "disagree": 0}, "mean_difference": 13.4, "mean_absolute_difference_as_percent_of_the_mean_size": 10.5, "mean_absolute_difference_in_changes_between_members_as_percent_of_their_mean_size": 13.1}}}, {"quantity": "the path's highest free energy above the separate reactants at 25 °C, in kJ/mol", "methods_and_checks": ["Each cluster is a free molecule, whose name gives the bond that breaks after a dash, or as atoms 1 and 2 of its SMILES, and one step's rate isn't a film's etch rate. The functionals' values are def2-TZVPD single points by PySCF 2.15.1, in SMD water unless another continuum is named, on B3LYP-D4's structures, which a learned potential proposed, and with B3LYP-D4's vibrations. Any CCSD(T) is Psi4 1.11's DLPNO, with MP2's correction to the basis limit and ωB97M-V's solvation. The separate reactants are the cluster alone, and the etchant with its waters, each at 1 mol/L but for water, which is pure. Every method's barrier is along the path whose top is the lowest found by ωB97M-V, though it may start from a minimum beside that path, and every method's highest free energy is on that same path, which needn't be the lowest by the other methods. These calculations missed their check against measurements. ωB97M-V's barriers are 13 kJ/mol (17%) off on average for molecules in water, and order 49 of 53 clearly different pairs rightly, but its differences are about as far off as the measured ones are large. Against films' etch rates it's 27 kJ/mol (30%) off for Si, Ge and their compounds, and 44 (54%) too low for metals' oxides. It orders only 24 of 35 clear pairs of films rightly, and wrongly makes nitride faster than silica in dilute HF, and Ge slower than Si in H₂O₂.", "Water's own path also runs in such a bath, so a barrier above water's doesn't mean that this etchant slows the step."], "members": [{"member": "Si(SiH₃)₃–H", "ωB97M-V": 140.7, "PBE0-D3(BJ)": 129.4, "r²SCAN-D4": 124.0, "LC-ωPBE-D3(BJ)": 138.2, "CCSD(T)": 159.0, "ωB97M-V in C-PCM": 152.4}, {"member": "Si(OSiH₃)₃–H", "ωB97M-V": 114.8, "PBE0-D3(BJ)": 109.1, "r²SCAN-D4": 95.0, "LC-ωPBE-D3(BJ)": 113.4, "ωB97M-V in C-PCM": 129.9}], "agreement": {"margin": 4.0, "all methods": {"on_each_member's_sign": {"agree": 2, "disagree": 0}, "on_each_pair's_order": {"agree": 1, "disagree": 0}}, "PBE0-D3(BJ) against ωB97M-V": {"on_each_member's_sign": {"agree": 2, "disagree": 0}, "on_each_pair's_order": {"agree": 1, "disagree": 0}, "mean_difference": -8.5, "mean_absolute_difference_as_percent_of_the_mean_size": 6.7, "mean_absolute_difference_in_changes_between_members_as_percent_of_their_mean_size": 21.6}, "r²SCAN-D4 against ωB97M-V": {"on_each_member's_sign": {"agree": 2, "disagree": 0}, "on_each_pair's_order": {"agree": 1, "disagree": 0}, "mean_difference": -18.2, "mean_absolute_difference_as_percent_of_the_mean_size": 14.3, "mean_absolute_difference_in_changes_between_members_as_percent_of_their_mean_size": 12.0}, "LC-ωPBE-D3(BJ) against ωB97M-V": {"on_each_member's_sign": {"agree": 2, "disagree": 0}, "on_each_pair's_order": {"agree": 1, "disagree": 0}, "mean_difference": -1.95, "mean_absolute_difference_as_percent_of_the_mean_size": 1.5, "mean_absolute_difference_in_changes_between_members_as_percent_of_their_mean_size": 4.2}, "ωB97M-V in C-PCM against ωB97M-V": {"on_each_member's_sign": {"agree": 2, "disagree": 0}, "on_each_pair's_order": {"agree": 1, "disagree": 0}, "mean_difference": 13.4, "mean_absolute_difference_as_percent_of_the_mean_size": 10.5, "mean_absolute_difference_in_changes_between_members_as_percent_of_their_mean_size": 13.1}}}]}